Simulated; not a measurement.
{"formula": "Eu4Mg3H14", "space_group": "P-62m", "property": "orbital make-up of the electronic states", "method": {"name": "r²SCAN, with Löwdin's projections of the states", "program": "our DFT code", "known_error": "In our tests on 61 crystals, our DFT code and VASP agreed within 0.05 eV on a centre and 1 point on a share nine times in ten, but another choice of orbitals often changes a share by 10 to 60% of itself, and typically moves a centre by 0.1 eV, or by 0.3 for an early metal's d and 0.7 for a metal's p."}, "notes": ["Our DFT code projects the states on free atoms' orbitals, made orthogonal by Löwdin's method, and our own script averages over energy, so counts and shares are approximate.", "A shell's centre is the mean energy of the middle 80% of its filled states, over all its element's atoms, and its marks are the means around their 10% and 90% points. Its count includes its share of the bonds, so a formally empty shell has one too.", "Energies are from the valence-band top, and states are counted down to −12 eV, or −17 for Eu 5d. A shell may have gaps between its marks, so its centre is a mean and needn't be a level. Weight in a distant band can pull a mark far out, and the centre too.", "The shares of the highest filled and the lowest empty state are means over any states that are degenerate with them. Those within 0.3 eV can differ, since a flatter band nearby can outweigh that state.", "The rest of the states lies in shells that aren't named, such as most elements' outer s, or in no orbital, as between the atoms. Most metals' empty p shells aren't projected on, so their neighbours' counts and shares take in part of that weight.", "The d shell of Eu is wide enough to take in part of the neighbours' states, so its weight in the filled states can be too high.", "These states are calculated without spin–orbit coupling, which would split Eu 4f.", "The remaining notes are on the crystal's structure and ground state.", "r²SCAN can make the volume of a compound of divalent Eu 5% too small.", "r²SCAN puts europium's filled 4f states too high, so the real gap may be much wider than r²SCAN's.", "r²SCAN can choose the wrong magnetic order, or give one to a crystal that really has none."], "values": {"filled_shells": {"Eu 5d": {"electrons_per_atom": 1.5, "centre_eV": -4.29, "lower_mark_eV": -5.9, "upper_mark_eV": -2.1}, "Eu 4f": {"electrons_per_atom": 6.9, "centre_eV": -0.16, "lower_mark_eV": -0.3, "upper_mark_eV": 0.0}, "H 1s": {"electrons_per_atom": 1.3, "centre_eV": -4.55, "lower_mark_eV": -6.8, "upper_mark_eV": -3.4}}, "shares_within_0.3_eV_of_the_valence_band_top_percent": {"Eu 4f": 98, "Eu 5d": 1}, "shares_within_0.3_eV_of_the_conduction_band_bottom_percent": {"Eu 5d": 77, "Eu 4f": 11, "H 1s": 3, "the rest": 10}, "shares_of_the_highest_filled_state_percent": {"Eu 4f": 96, "H 1s": 2, "Eu 5d": 2}, "shares_of_the_lowest_empty_state_percent": {"Eu 5d": 75, "Eu 4f": 12, "H 1s": 3, "the rest": 10}, "other_spins_edge_below_the_valence_band_top_eV": 2.47, "other_spins_edge_above_the_conduction_band_bottom_eV": 0.51, "top_and_bottom_have_opposite_spins": false}, "structure": {"cell": {"a": 6.406, "c": 7.007}, "sites": [["Eu", "2c", "1/3", "2/3", 0], ["Eu", "2e", 0, 0, 0.2379], ["Mg", "3g", 0.4564, 0, 0.5], ["H", "2d", "1/3", "2/3", 0.5], ["H", "3f", 0.7354, 0, 0], ["H", "3g", 0.7659, 0, 0.5], ["H", "6i", 0.3884, 0, 0.2306]], "relaxed_in": "r²SCAN", "starting_structure": "a guess, made by putting other elements into another crystal's structure, and relaxing or resizing it with learned potentials"}, "ground_state": {"method": "r²SCAN", "program": "our DFT code", "energy_above_hull_meV_per_atom": 3, "magnetic_order": "ferromagnetic"}, "run_times": {"this_property": ["Our DFT code, r²SCAN single point with density of states (21 atoms, 144 k-points, 800-point k-mesh for the density of states, spin-polarised): 32 s on 16 vCPUs (AMD EPYC)."]}}